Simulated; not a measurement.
{"property": "local vibrational modes of a defect", "host": "orthorhombic Si₂N₂O", "formula": "Si2N2O", "defect": "Al on a site of Si paired with F on a site of O", "symbol": "Al_Si–F_O", "charge": "0", "space_group_of_the_host": "Cmc2_1", "series": ["Local modes of Al on a site of Si paired with another defect, in orthorhombic Si₂N₂O", "Local modes of Al_Si–F_O in orthorhombic Si₂N₂O, by charge", "Local modes of Al_Si–F_O(0) across hosts"], "method": "Every value is calculated by DFT, and not measured, in the plane-wave PAW program VASP 6.6.1, and is in the meta-GGA r²SCAN unless it's under another method's name. The cell has 80 sites, on the lattice of r²SCAN in our DFT code, with one mean-value k-point, a cutoff of 500 eV and the PAW files Al, F_GW_new, N_GW_new, O_GW_new and Si. Each run began with a rough one in PBEsol. The form and spin that it starts from were the lowest at this charge in HSE06, in a search of many sites, shapes and spins in our DFT code, on an earlier build, in which this charge is stable for some Fermi levels. That leaves out states whose carrier spreads into the host's bands. Such a search misses a lower form in about 4% of cases. r²SCAN relaxed that start, and moved each light atom (Al#1 and F#2) by ±0.02 Å along three axes. The other force constants began as the perfect supercell's in r²SCAN, with guessed springs for new bonds. Those that a local mode needs were then calculated, by further moves along it, until at least 95% of it lay along calculated moves. That analysis is by our own code. To compare methods, the screened hybrid HSE06 and the GGAs PBEsol and RPBE were each set to relax the defect in that cell, and to move one light atom there along its stiffest axis. All keep that one lattice. Each method's own would change its values. There is no dispersion term, spin–orbit coupling, temperature or zero-point expansion of the lattice.", "lab_check": "For modes of heavier atoms, r²SCAN passed a check against 45 measured lines in semiconductors, with none in an oxide. It found no mode for one. Its harmonic values of the rest were 2.0% off on average and 9% at worst, and its changes between defects in one host were 8% off, with the right sign in 269 of the 270 that were over 3%. HSE06 was about 2% off, and PBEsol and RPBE 3 to 4% too low. Over both H and heavier atoms, 45 isotope shifts were 4.6% off. Most of the measured lines were read in abstracts, reviews and tables, and no mode in a gap of the host's bands was among them.", "known_error": "In 95 defects in oxides, nitrides and other crystals with wide gaps, a cell of about twice this size changed local modes by 0.5% on average and 2.6% at most, but for one that relaxed otherwise. A 2×2×2 k-mesh changed those of about 120 defects by 0.2% on average and 3% at most. Harder PAW files at 950 eV changed 115 defects' modes by 0.5% on average and 7% at most. Moving every atom changed three defects' by at most 0.2%. A mode near a band's edge can count as local in one cell and not in another, and one can be missed if it's weakly localised, above all in a gap, or if it lies mostly on a displaced neighbour. Under 1,000 cm⁻¹ HSE06's values, which come from its forces, are now and then rough. ", "definitions": "A local mode here lies outside the perfect crystal's phonon bands (over 1% above their top, or in a gap and 2.5% clear of them), and has at least 30% of its kinetic energy on the light atoms and their neighbours. The defect's other atoms may have modes of their own, which are given apart, and only where they were calculated and lie over 2% above the bands. The point group is that of the atoms within about 3 Å of the defect, to 0.05 Å. Modes that it makes degenerate are given as one, at their mean, since the cell's shape and its k-points can split them, and can lower the point group too. Wavenumbers are harmonic unless they're called anharmonic, and are for each element's commonest isotope. Whether a mode shows in infrared absorption or Raman scattering isn't calculated. A light atom's force constants and own wavenumbers are with every other atom held, along its three principal axes, and aren't lines of a spectrum. Its quartiles are those of the wavenumbers among which its kinetic energy along that axis is shared once all atoms move. Inside the host's bands these are rough, since they rest mostly on the perfect crystal's force constants, and are no sharp lines. A small v is a vacancy.", "structure_in_r²SCAN": {"shape": "One Al lies on a 4-fold site of Si, with 3 N at 1.79 to 1.80 Å and 1 F at 1.84 Å. One F lies on a 2-fold site of O, with 1 Si at 1.70 Å and 1 Al at 1.84 Å. Those two atoms are 1.84 Å apart.", "point_group": "C1", "atoms_Å": {"Al#1": "0.000 0.000 0.000", "F#2": "1.780 0.381 0.275", "Si#3": "3.411 -0.017 0.013", "N#4": "-0.887 1.319 0.819", "N#5": "-0.244 -0.122 -1.768", "N#6": "-0.231 -1.596 0.796"}, "largest_force_left_eV/Å": 0.007}, "electrons_in_r²SCAN": {"net_spin_μB": 0, "least_gap_within_one_spin_at_the_k_point_eV": 6.08, "energies_of_other_net_spins_above_it_unrelaxed_eV": {"2 μB": 6.07}}, "top_of_the_host's_phonon_bands_in_r²SCAN": "1209 cm⁻¹, from the force constants of a perfect cell of 160 sites. Those lack the long-range field of the longest longitudinal optical waves, which may lie higher, or in a gap. Without that field a gap among the optical bands can also close, and a mode in it then isn't listed.", "local_modes": "In r²SCAN none was found about Al#1 and F#2, whose motion is shared among the host's own modes, or only weakly localised.", "light_atoms_in_r²SCAN": [{"atom": "Al#1", "neighbours_Å": {"N#4": 1.788, "N#5": 1.789, "N#6": 1.798, "F#2": 1.841}, "principal_axes": [{"axis": "-0.17 0.51 0.84", "force_constant_eV/Å²": 33.9, "own_wavenumber_cm⁻¹": 584, "quartiles_cm⁻¹": [330, 460, 670]}, {"axis": "-0.17 0.83 -0.53", "force_constant_eV/Å²": 31.2, "own_wavenumber_cm⁻¹": 561, "quartiles_cm⁻¹": [320, 430, 660]}, {"axis": "0.97 0.23 0.06", "force_constant_eV/Å²": 15.9, "own_wavenumber_cm⁻¹": 400, "quartiles_cm⁻¹": [260, 380, 490]}]}, {"atom": "F#2", "neighbours_Å": {"Si#3": 1.7, "Al#1": 1.841}, "angle_between_them_°": 149, "principal_axes": [{"axis": "-1.00 0.08 0.04", "force_constant_eV/Å²": 23.2, "own_wavenumber_cm⁻¹": 576, "quartiles_cm⁻¹": [510, 630, 640]}, {"axis": "0.09 0.86 0.50", "force_constant_eV/Å²": 5.45, "own_wavenumber_cm⁻¹": 279, "quartiles_cm⁻¹": [180, 230, 300]}, {"axis": "0.00 -0.50 0.86", "force_constant_eV/Å²": 3.36, "own_wavenumber_cm⁻¹": 219, "quartiles_cm⁻¹": [160, 200, 200]}]}], "own_wavenumber_of_Al#1_along_its_stiffest_axis": {"by_method_cm⁻¹": {"r²SCAN": 584, "HSE06": 586, "PBEsol": 570, "RPBE": 568}, "methods'_range_as_%_of_their_mean": 3.0}, "bonds_by_method_Å": {"mean from Al#1 to N#4, N#5 and N#6": {"r²SCAN": 1.792, "HSE06": 1.79, "PBEsol": 1.796, "RPBE": 1.8}, "F#2–Si#3": {"r²SCAN": 1.7, "HSE06": 1.694, "PBEsol": 1.708, "RPBE": 1.721}}, "host_crystal": {"primitive_cell_Å": ["0.0000 0.0000 4.8559", "4.4423 2.7505 0.0000", "-4.4423 2.7505 0.0000"], "supercell_matrices": {"80 sites": [[0, 2, 0], [1, -1, -2], [-2, 1, 0]]}}, "run_times": ["r²SCAN relaxation, force constants and local modes, in VASP, in the small cell (80 atoms): 943 s on 16 vCPUs (AMD EPYC).", "HSE06 relaxation and displacements, in VASP, in the small cell (80 atoms): 988 s on 32 vCPUs (AMD EPYC).", "PBEsol relaxation and displacements, in VASP, in the small cell (80 atoms): 216 s on 16 vCPUs (Intel Xeon).", "RPBE relaxation and displacements, in VASP, in the small cell (80 atoms): 1,049 s on 16 vCPUs (AMD EPYC).", "r²SCAN single point at another spin, in VASP, in the small cell (80 atoms): 192 s on 16 vCPUs (Intel Xeon)."]}